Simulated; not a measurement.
{"reaction": "Co(iPr-amd)2 + H → Co(CH3CH(CH3)NC(CH3)NC(CH3)CH3)(iPr-amd) + H2", "what": "Abstraction in the gas: H takes H from C.", "abbreviations": {"iPr-amd": "N,N'-diisopropylacetamidinate, C8H17N2"}, "about": "One reaction of two uncharged molecules in the gas. The first is a precursor for atomic layer or chemical vapour deposition, a fragment of one or the product of its earlier exchanges, and the other a co-reactant, etchant, by-product or radical that it may meet. Such reactions run where doses overlap, and are only analogues of those on a surface. The reaction was listed by rule, so the same pair may react faster in another way, and its molecules may never have been made. Each is taken as a monomer, though some, such as BH3 and many of Al's, dimerise. Formulas show which atoms are joined, and no multiple bonds.", "method": {"program": "PySCF 2.15.1, in Gaussian basis sets with density fitting. Elements beyond Kr have scalar-relativistic core potentials, and lighter ones no relativity.", "search": "The learned potential OrbMol-v2 searched each molecule's shapes, conformers and spins. It sought the path from random guesses with the bonds half made, and by drawing the free molecules together, and followed each saddle down on both sides. Isomers of one complex are taken to interconvert freely.", "structures": "The lowest few forms of each molecule and the lowest path's saddles were relaxed in ωB97X-D3(BJ), in def2-TZVP with def2-SVP on C and H. So were that path's intermediates, and the reactants' complex and the deepest one where the potential binds them by over 34 kJ/mol, in one whole spin. That functional also gave the harmonic vibrations (by finite differences), the dipoles, the Mayer bond orders and the Hirshfeld charges, whose free atoms are spherical, spin-restricted Hartree–Fock ones.", "energies": "Single points on those structures in def2-TZVPD, with no counterpoise correction. ωB97M-V is the main method, and each molecule has the spin that is lowest in it. Open shells are unrestricted, and so is a singlet saddle, pair's complex or molecule with a partly filled d shell, where ωB97X-D3(BJ) finds that lower. Those states were tested for stability only in that functional, from which the others start. The d⁰ molecules of Cr, Ru and Os were tested too, unless a doubt says otherwise, but are taken as open shells only where all four functionals prefer that by 8 kJ/mol or more, since exact exchange favours it. Other singlet molecules are restricted and untested. r²SCAN has no exact exchange, and usually puts barriers too low. Spin–orbit coupling is left out, but for the levels of free O, OH and halogen atoms, which are from separate first-order PBE0 runs in our DFT code.", "thermal_terms": "Ideal gases at 1 bar, of rigid rotors with unscaled harmonic vibrations, each in one conformer. The entropy of modes under about 100 cm⁻¹ is damped by Grimme's formula. All the methods share these terms."}, "known_errors": ["Against measurements on small molecules, ωB97M-V missed three of our five marks. Its reaction enthalpies are off by 7 kJ/mol on average (8%) in 27 cases with no transition metal, which passed, and by 20 (24%) in 14 with one, which missed. Its 16 rates of abstraction are off threefold on average, which passed. Its 12 other rates are off twentyfold, and their changes between like cases by 106%, which missed. The worst are its only two of transition metals: Ti(NMe2)4 with NH3 is ten million times too slow, for no known reason, and Fe(CO)4 with H2, which changes spin, 20,000 times too fast. Its 20 activation energies are off by 7 kJ/mol (42%), which missed. In that order CCSD(T), which lacks that Ti case, is off by 6%, 16%, elevenfold, eightfold and 21%. Four more cases have no calculated rate. Nearly all the rates are of silanes and germanes, and none is of Mo, W, Ru, Rh or Ir, nor of an exchange between centres, a silylation, an addition to an oxo or a transfer of O.", "In 47 random cases with a rate, most of them small, a separate search from other random starts gave one over ten times higher in 1 (2%), by 300,000 times, and over ten times lower in 2.", "DFT refines only the potential's lowest saddle for a stage, unless that fails. "], "molecules": {"Co(iPr-amd)2": {"spin": "quartet", "reacting_bonds": ["C–H 1.11 Å, order 0.91"], "charges_e": ["Co +0.34", "C -0.00"], "dipole_D": 0.41, "symmetry_number": 1}, "H": {"spin": "doublet", "dipole_D": 0.0, "symmetry_number": 1}, "Co(CH3CH(CH3)NC(CH3)NC(CH3)CH3)(iPr-amd)": {"spin": "triplet", "other_spins_over_it_kJ_mol": {"quintet": {"ωB97M-V": 32.6, "PW6B95-D3(BJ)": 29.5, "PBE0-D3(BJ)": 23.0, "r²SCAN-D4": 49.7}}, "charges_e": ["Co +0.24"], "dipole_D": 1.57, "symmetry_number": 1}, "H2": {"spin": "singlet", "reacting_bonds": ["H–H 0.76 Å, order 1.00"], "dipole_D": 0.0, "symmetry_number": 2}}, "reaction_enthalpy_at_298_K_kJ_mol": {"ωB97M-V": -87.4, "PW6B95-D3(BJ)": -100.8, "PBE0-D3(BJ)": -85.0, "r²SCAN-D4": -131.0, "range": "46.0 kJ/mol, 46% of their mean size", "signs": "agree"}, "of_which_zero_point_kJ_mol": -6.8, "reaction_entropy_at_298_K_J_mol_K": 2.8, "ωB97M-V_reaction_free_energy_at_1_bar_kJ_mol": {"100 °C": -88.8, "200 °C": -89.7, "300 °C": -90.9, "400 °C": -92.0}, "paths": [{"whole_spin": "triplet", "tries": 224, "path": "The lowest found, which DFT didn't confirm whole, so it has no rate. A lower one may exist.", "stages": [{"no_saddle_in_DFT": "The potential has one between the reactants' complex and the products' complex. Its run crashed, or ran out of time or memory."}], "lowest_complexes_found": [{"what": "the reactants' complex", "enthalpy_over_the_free_reactants_at_298_K_kJ_mol": {"ωB97M-V": -56.2, "PW6B95-D3(BJ)": -67.2, "PBE0-D3(BJ)": -63.5, "r²SCAN-D4": -125.4, "range": "69.2 kJ/mol, 89% of their mean size", "signs": "agree"}, "entropy_at_298_K_J_mol_K": -147.9, "parting": ["C–H 1.12 Å, order 0.83"], "forming": ["H–H 2.56 Å, order 0.00"], "other_bonds_between_the_two": ["Co–H 1.48 Å, order 0.89"], "charge_on_the_first_reactants_atoms_e": 0.06, "spin_on_them": 2.05}]}], "doubts": ["Some of these results are doubtful; see the notes after them."], "notes_on_the_results": {"doubts": ["Co(CH3CH(CH3)NC(CH3)NC(CH3)CH3)(iPr-amd) mixes spins (⟨S²⟩ is 2.30 in ωB97M-V, for 2), so one determinant describes it poorly, and nothing was projected out."]}, "run_times": ["search over shapes, conformers and spins, with the learned potential OrbMol-v2, 2 runs (54 to 55 atoms): 891 to 1,351 s each on 16 vCPUs (AMD EPYC).", "a molecule's relaxations in PySCF, with no result as it passed its time limit, 2 runs: 60,004 s each on 32 vCPUs (AMD EPYC, Intel Xeon).", "ωB97X-D3(BJ) relaxations and vibrations, and single points in four functionals, in PySCF, 2 runs (54 to 55 atoms): 43,098 to 53,884 s each on 60 vCPUs (AMD EPYC, Intel Xeon).", "ωB97X-D3(BJ) relaxations and vibrations, and single points in four functionals, in PySCF, 2 runs (1 to 2 atoms): 3 to 8 s each on 4 vCPUs (AMD EPYC).", "search over shapes, conformers and spins, with the learned potential OrbMol-v2 (2 atoms): 12 s on 4 vCPUs (Intel Xeon).", "search for a reaction's path, with the learned potential OrbMol-v2 (56 atoms): 3,990 s on 16 vCPUs (Intel Xeon).", "a saddle search in PySCF, with no result as it passed its time limit: 60,004 s on 32 vCPUs (AMD EPYC).", "ωB97X-D3(BJ) relaxation of a complex, its vibrations, and single points in four functionals, in PySCF (56 atoms): 57,412 s on 32 vCPUs (AMD EPYC).", "search for a reaction's path, with the learned potential OrbMol-v2 (56 atoms): 2,875 s on 32 vCPUs (Intel Xeon)."]}